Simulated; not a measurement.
{"material": "P6₃mc BeO(10-10) on Pnnm InS(010)", "family": "junctions of semiconductors and insulators", "design": {"substrate": "InS", "film": "BeO", "fit": 1}, "method": "One abrupt interface between two stoichiometric slabs in vacuum, at 0 K, with the film strained to the substrate. Indices are on the axes of each space group's standard setting. Each crystal was relaxed beforehand in r²SCAN+rVV10 in VASP. The learned potential PET-MAD ranked its faces and endings, and with D3 chose the arrangement, and but for magnetic metals and some other magnets set the film's thinning and inner displacements and each slab's far face, which DFT holds as they are. r²SCAN+rVV10 in our DFT code (PAW, 480 eV, dipole correction) relaxed up to 6 Å on each side of the interface, and the same atoms of each slab alone, for up to three pairs of endings. The values are those of the pair with the highest work of separation less the cost of its two cuts, which is the potential's less what the bare slabs gain in DFT. Band edges are those of the unstrained bulk crystals in HSE06, plus any spin–orbit shift from r²SCAN in VASP, lined up by the atoms' potentials in each slab's middle, and followed to the interface along any field there.", "check_against_measurements": {"summary": "The valence offsets were compared with published measurements on 103 pairs, whatever face was measured, and the conduction offsets on 40, many of them derived from measured gaps. They were 0.91 and 0.93 eV off (root mean square). Half of the valence offsets were within 0.38 eV, but 19 missed by over 1 eV, and the worst by 3.9 eV. Sorted afterwards, those with a face that is said to be made neutral by a partly filled plane, or with a warning of a field, did no better than predicting no change, and those with a gap of over 6 eV were about 1.2 eV off. The work and the dipole are unchecked. About a fifth of the library was added after this comparison: most of its magnets, ordered alloys and semimetals, every crystal of over 24 atoms, and those with Pr, Nd or a noble gas.", "properties": {"valence offset": {"bar": "missed, with a mean error in a change of 0.92 eV, against a bar of 0.35 and 1.76 for predicting no change", "least_change_taken_as_resolved": "0.95 eV"}, "conduction offset": {"bar": "missed, with a mean error in a change of 0.70 eV, against a bar of 0.35 and 1.42 for predicting no change", "least_change_taken_as_resolved": "0.95 eV"}}}, "warnings": ["Nothing tests how far the two crystals would react in time, or whether this interface could be grown. Other faces, endings or oxygen contents can give very different values."], "substrate": {"formula": "InS", "space_group": "Pnnm", "lattice_lengths_A": [4.488, 10.7, 3.954], "face": "(010)", "cells_in_the_ending": 1, "outer_planes_before_relaxing": "S, In at 0.4 Å, In at 2.9 Å", "on_the_relaxed_bare_face": "each element's outermost atom lies at a depth of 0.0 Å for S and 1.0 Å for In", "hse06_gap_eV": 1.89, "r2scan_rvv10_gap_without_spin_orbit_coupling_eV": 1.48, "spin_orbit_coupling_included": true, "bare_ionisation_energy_eV": 6.91, "bare_electron_affinity_eV": 5.02}, "film": {"formula": "BeO", "space_group": "P6_3mc", "lattice_lengths_A": [2.689, 2.689, 4.366], "face": "(10-10)", "cells_in_the_ending": 1, "outer_planes_before_relaxing": "BeO, BeO at 0.8 Å, BeO at 2.3 Å", "on_the_relaxed_bare_face": "each element's outermost atom lies at a depth of 0.0 Å for O and 0.2 Å for Be", "note": "The lattice lengths are the unstrained crystal's, and the bare levels the strained film's.", "hse06_gap_eV": 9.59, "r2scan_rvv10_gap_without_spin_orbit_coupling_eV": 8.51, "spin_orbit_coupling_included": false, "bare_ionisation_energy_eV": 8.51, "bare_electron_affinity_eV": -1.09}, "fit": "3 cells of BeO(10-10) on 2 of InS(010), with [0001] along [100], in 35.5 Å² and 124 atoms; the film is strained by +2.8% and −1.9% in the plane and +0.2% along its normal", "values": {"valence_offset_eV": -3.09, "conduction_offset_eV": 4.62, "work_of_separation_J_per_m2": 0.97, "shortest_distance_across_A": 2.18, "interface_dipole_eV": -1.48, "alignment": "straddling (type I), with the lower conduction edge in InS and the higher valence edge in InS"}, "standard_errors": {}, "definitions": {"valence_offset_eV": "The film's valence edge less the substrate's.", "conduction_offset_eV": "The film's conduction edge less the substrate's.", "work_of_separation_J_per_m2": "The energy to part the interface into two relaxed slabs, with the film still strained.", "shortest_distance_across_A": "The shortest distance between an atom of the substrate and one of the film.", "interface_dipole_eV": "How far joining raises the film's levels against the substrate's, from where a common vacuum level puts them."}, "search": ["the learned potential PET-MAD, with D3's dispersion, relaxed 32 placings, and has a work of separation of 1.08 J/m² for this one", "InS ends, before relaxing and in one cell of its face, in S, In at 0.4 Å, In at 2.9 Å", "BeO ends, before relaxing and in one cell of its face, in BeO, BeO at 0.8 Å, BeO at 2.3 Å"], "other_endings": [], "bonding": "shortest distance across 2.18 Å (Be–S, the film's atom first); contacts within 1.17 times their covalent radii and 0.7 Å of both atoms' shortest: Be–S 5.6 per nm² at 2.18 Å, O–In 2.8 per nm² at 2.32 Å", "structure": {"cell_A": [[0.0, 4.488, 0.0], [-7.909, 0.0, 0.0], [0.0, 0.0, 56.0]], "symbols": "S In In S S In In S S In In S S In In S S In In S S In In S S In In S S In In S S In In S S In In S Be O Be O Be O Be O Be O Be O Be O Be O Be O Be O Be O Be O Be O Be O Be O Be O Be O Be O Be O Be O Be O Be O Be O Be O Be O Be O Be O Be O Be O Be O Be O Be O Be O Be O Be O Be O Be O Be O Be O Be O Be O Be O", "substrate_atoms": 40, "positions_from_the_learned_potential_A": [[-1.99, 1.84, 7.14], [-3.97, 0.79, 8.13], [-3.95, 3.92, 10.55], [-1.98, 2.33, 10.89], [-3.95, 0.08, 12.99], [-1.98, 1.68, 13.35], [-1.98, 2.8, 15.9], [-3.95, 4.4, 16.26], [-1.98, 2.16, 18.34], [-3.95, 0.56, 18.7], [-3.95, 3.93, 21.25], [-1.98, 2.33, 21.61], [-3.95, 0.08, 23.68], [-1.98, 1.68, 24.05], [-1.98, 2.8, 26.6], [-3.95, 4.4, 26.96], [-1.99, 2.15, 29.01], [-3.96, 0.56, 29.41], [-3.95, 3.87, 31.96], [-1.9, 2.31, 32.16], [-5.95, 1.84, 7.14], [-0.02, 0.79, 8.13], [-7.91, 3.92, 10.55], [-5.93, 2.33, 10.89], [0.0, 0.08, 12.99], [-5.93, 1.68, 13.35], [-5.93, 2.8, 15.9], [0.0, 4.4, 16.26], [-5.93, 2.16, 18.34], [0.0, 0.56, 18.7], [0.0, 3.93, 21.25], [-5.93, 2.33, 21.61], [0.0, 0.08, 23.68], [-5.93, 1.68, 24.05], [-5.93, 2.8, 26.6], [0.0, 4.4, 26.96], [-5.92, 2.15, 29.01], [-0.0, 0.57, 29.45], [-7.9, 4.04, 32.1], [-6.0, 2.3, 32.16], [-2.65, 3.85, 48.64], [-2.65, 2.36, 48.86], [-1.33, 1.77, 48.22], [-1.33, 0.08, 48.16], [-1.33, 3.98, 46.53], [-1.33, 2.33, 46.57], [-2.65, 1.77, 45.81], [-2.65, 0.08, 45.8], [-2.65, 4.0, 44.25], [-2.65, 2.32, 44.26], [-1.33, 1.76, 43.47], [-1.33, 0.07, 43.46], [-1.33, 4.0, 41.92], [-1.33, 2.32, 41.92], [-2.65, 1.76, 41.14], [-2.65, 0.07, 41.13], [-2.65, 4.0, 39.58], [-2.65, 2.32, 39.59], [-1.33, 1.76, 38.81], [-1.33, 0.07, 38.8], [-1.33, 4.01, 37.27], [-1.32, 2.32, 37.25], [-0.01, 1.76, 36.47], [-0.01, 0.08, 36.49], [-2.61, 4.0, 34.89], [-2.67, 2.32, 34.97], [-1.37, 1.72, 34.18], [-1.29, 0.11, 34.17], [-5.29, 3.85, 48.64], [-5.29, 2.36, 48.86], [-3.97, 1.77, 48.22], [-3.97, 0.08, 48.16], [-3.97, 3.98, 46.53], [-3.97, 2.33, 46.57], [-5.29, 1.77, 45.81], [-5.29, 0.08, 45.8], [-5.29, 4.0, 44.25], [-5.28, 2.32, 44.26], [-3.97, 1.76, 43.47], [-3.97, 0.07, 43.46], [-3.97, 4.0, 41.92], [-3.97, 2.32, 41.92], [-5.28, 1.76, 41.14], [-5.29, 0.07, 41.13], [-5.29, 4.0, 39.58], [-5.28, 2.32, 39.59], [-3.97, 1.76, 38.81], [-3.97, 0.07, 38.8], [-3.97, 4.0, 37.26], [-3.97, 2.32, 37.27], [-2.64, 1.75, 36.53], [-2.65, 0.08, 36.46], [-5.33, 4.0, 34.89], [-5.27, 2.32, 34.97], [-3.97, 1.63, 34.45], [-3.97, 0.09, 34.09], [-0.01, 3.85, 48.64], [-0.01, 2.36, 48.86], [-6.6, 1.77, 48.22], [-6.61, 0.08, 48.16], [-6.6, 3.98, 46.53], [-6.6, 2.33, 46.57], [-0.01, 1.77, 45.81], [-0.01, 0.08, 45.8], [-0.01, 4.0, 44.25], [-0.01, 2.32, 44.26], [-6.6, 1.76, 43.47], [-6.6, 0.07, 43.46], [-6.6, 4.0, 41.92], [-6.6, 2.32, 41.92], [-0.01, 1.76, 41.14], [-0.01, 0.07, 41.13], [-0.01, 4.0, 39.58], [-0.01, 2.32, 39.59], [-6.6, 1.76, 38.81], [-6.6, 0.07, 38.8], [-6.61, 4.01, 37.27], [-6.61, 2.32, 37.25], [-5.3, 1.75, 36.53], [-5.28, 0.08, 36.45], [-0.01, 4.03, 34.95], [-0.01, 2.34, 34.86], [-6.56, 1.72, 34.18], [-6.64, 0.11, 34.16]], "relaxed_positions_A": [[-1.99, 1.84, 7.14], [-3.97, 0.79, 8.13], [-3.95, 3.92, 10.55], [-1.98, 2.33, 10.89], [-3.95, 0.08, 12.99], [-1.98, 1.68, 13.35], [-1.98, 2.8, 15.9], [-3.95, 4.4, 16.26], [-1.98, 2.16, 18.34], [-3.95, 0.56, 18.7], [-3.95, 3.93, 21.25], [-1.98, 2.33, 21.61], [-3.95, 0.08, 23.68], [-1.98, 1.68, 24.05], [-1.98, 2.8, 26.6], [-3.95, 4.4, 26.96], [-1.98, 2.16, 29.02], [-3.95, 0.57, 29.4], [-3.96, 3.85, 31.95], [-1.91, 2.27, 32.22], [-5.95, 1.84, 7.14], [-0.02, 0.79, 8.13], [-7.91, 3.92, 10.55], [-5.93, 2.33, 10.89], [0.0, 0.08, 12.99], [-5.93, 1.68, 13.35], [-5.93, 2.8, 15.9], [0.0, 4.4, 16.26], [-5.93, 2.16, 18.34], [0.0, 0.56, 18.7], [0.0, 3.93, 21.25], [-5.93, 2.33, 21.61], [0.0, 0.08, 23.68], [-5.93, 1.68, 24.05], [-5.93, 2.8, 26.6], [0.0, 4.4, 26.96], [-5.93, 2.16, 29.02], [-0.0, 0.57, 29.42], [-7.91, 3.98, 32.05], [-6.0, 2.26, 32.22], [-2.65, 3.83, 48.71], [-2.65, 2.34, 48.93], [-1.33, 1.76, 48.29], [-1.33, 0.07, 48.23], [-1.33, 3.97, 46.6], [-1.33, 2.31, 46.64], [-2.65, 1.76, 45.88], [-2.65, 0.06, 45.87], [-2.65, 3.99, 44.32], [-2.65, 2.3, 44.33], [-1.33, 1.75, 43.54], [-1.33, 0.06, 43.53], [-1.33, 3.99, 41.99], [-1.33, 2.3, 41.99], [-2.65, 1.75, 41.21], [-2.65, 0.06, 41.2], [-2.65, 3.99, 39.65], [-2.65, 2.3, 39.66], [-1.33, 1.75, 38.88], [-1.33, 0.06, 38.87], [-1.33, 3.99, 37.32], [-1.32, 2.31, 37.33], [-0.01, 1.74, 36.52], [-0.01, 0.07, 36.56], [-2.61, 3.99, 34.93], [-2.67, 2.3, 35.04], [-1.37, 1.69, 34.24], [-1.3, 0.1, 34.25], [-5.29, 3.83, 48.71], [-5.29, 2.34, 48.93], [-3.97, 1.76, 48.29], [-3.97, 0.07, 48.23], [-3.97, 3.97, 46.6], [-3.97, 2.31, 46.64], [-5.29, 1.76, 45.88], [-5.29, 0.06, 45.87], [-5.29, 3.99, 44.32], [-5.28, 2.3, 44.33], [-3.97, 1.75, 43.54], [-3.97, 0.06, 43.53], [-3.97, 3.99, 41.99], [-3.97, 2.3, 41.99], [-5.28, 1.75, 41.21], [-5.29, 0.06, 41.2], [-5.29, 3.99, 39.65], [-5.28, 2.3, 39.66], [-3.97, 1.75, 38.88], [-3.97, 0.06, 38.87], [-3.97, 3.99, 37.31], [-3.97, 2.3, 37.35], [-2.64, 1.74, 36.58], [-2.65, 0.06, 36.53], [-5.32, 3.98, 34.92], [-5.26, 2.3, 35.04], [-3.97, 1.62, 34.47], [-3.97, 0.08, 34.15], [-0.01, 3.83, 48.71], [-0.01, 2.34, 48.93], [-6.6, 1.76, 48.29], [-6.61, 0.07, 48.23], [-6.6, 3.97, 46.6], [-6.6, 2.31, 46.64], [-0.01, 1.76, 45.88], [-0.01, 0.06, 45.87], [-0.01, 3.99, 44.32], [-0.01, 2.3, 44.33], [-6.6, 1.75, 43.54], [-6.6, 0.06, 43.53], [-6.6, 3.99, 41.99], [-6.6, 2.3, 41.99], [-0.01, 1.75, 41.21], [-0.01, 0.06, 41.2], [-0.01, 3.99, 39.65], [-0.01, 2.3, 39.66], [-6.6, 1.75, 38.88], [-6.6, 0.06, 38.87], [-6.6, 3.99, 37.32], [-6.61, 2.31, 37.33], [-5.29, 1.74, 36.59], [-5.28, 0.06, 36.53], [-0.01, 4.02, 34.99], [-0.01, 2.32, 34.94], [-6.56, 1.69, 34.24], [-6.64, 0.1, 34.24]], "largest_force_eV_per_A": 0.05}, "run_times": ["structure search with the learned potential PET-MAD and D3 (124 atoms): 376 s on 16 vCPUs (AMD EPYC).", "r²SCAN+rVV10 potentials and edges of a bulk crystal in our DFT code, 2 runs (4 to 8 atoms): 3 to 10 s each on 16 vCPUs (AMD EPYC, Intel Xeon).", "HSE06 band edges of a bulk crystal in our DFT code, 2 runs (4 to 8 atoms): 4 to 8 s each on 16 vCPUs (AMD EPYC).", "r²SCAN+rVV10 relaxation of a slab in our DFT code, 3 runs (40 to 124 atoms): 44 to 239 s each on 16 vCPUs (AMD EPYC, Intel Xeon).", "r²SCAN+rVV10 single point of a slab in our DFT code, 3 runs (40 to 124 atoms): 31 to 104 s each on 16 vCPUs (AMD EPYC)."]}